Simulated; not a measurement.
{"material": "P-3c1 Mg₄Nb₂O₉(0001) on P-3m1 Ag₂BaS₂(0001)", "family": "junctions of semiconductors and insulators", "design": {"substrate": "Ag2BaS2", "film": "Mg4Nb2O9", "fit": 1}, "method": "One abrupt interface between two stoichiometric slabs in vacuum, at 0 K, with the film strained to the substrate. Indices are on the axes of each space group's standard setting. Each crystal was relaxed beforehand in r²SCAN+rVV10 in VASP. The learned potential PET-MAD ranked its faces and endings, and with D3 chose the arrangement, and but for magnetic metals and some other magnets set the film's thinning and inner displacements and each slab's far face, which DFT holds as they are. r²SCAN+rVV10 in our DFT code (PAW, 480 eV, dipole correction) relaxed up to 6 Å on each side of the interface, and the same atoms of each slab alone, for up to three pairs of endings. The values are those of the pair with the highest work of separation less the cost of its two cuts, which is the potential's less what the bare slabs gain in DFT. Band edges are those of the unstrained bulk crystals in HSE06, plus any spin–orbit shift from r²SCAN in VASP, lined up by the atoms' potentials in each slab's middle, and followed to the interface along any field there.", "check_against_measurements": {"summary": "The valence offsets were compared with published measurements on 103 pairs, whatever face was measured, and the conduction offsets on 40, many of them derived from measured gaps. They were 0.91 and 0.93 eV off (root mean square). Half of the valence offsets were within 0.38 eV, but 19 missed by over 1 eV, and the worst by 3.9 eV. Sorted afterwards, those with a face that is said to be made neutral by a partly filled plane, or with a warning of a field, did no better than predicting no change, and those with a gap of over 6 eV were about 1.2 eV off. The work and the dipole are unchecked. About a fifth of the library was added after this comparison: most of its magnets, ordered alloys and semimetals, every crystal of over 24 atoms, and those with Pr, Nd or a noble gas.", "properties": {"valence offset": {"bar": "missed, with a mean error in a change of 0.92 eV, against a bar of 0.35 and 1.76 for predicting no change", "least_change_taken_as_resolved": "0.95 eV"}, "conduction offset": {"bar": "missed, with a mean error in a change of 0.70 eV, against a bar of 0.35 and 1.42 for predicting no change", "least_change_taken_as_resolved": "0.95 eV"}}}, "warnings": ["Only those faces of Mg₄Nb₂O₉ that have small cells were tried, so it may have one of lower energy.", "Nothing tests how far the two crystals would react in time, or whether this interface could be grown. Other faces, endings or oxygen contents can give very different values."], "substrate": {"formula": "Ag2BaS2", "space_group": "P-3m1", "lattice_lengths_A": [4.353, 4.353, 7.203], "face": "(0001)", "cells_in_the_ending": 1, "outer_planes_before_relaxing": "Ag, S at 0.9 Å, Ba at 2.7 Å", "on_the_relaxed_bare_face": "each element's outermost atom lies at a depth of 0.0 Å for Ag, 0.5 Å for S and 2.4 Å for Ba", "hse06_gap_eV": 1.99, "r2scan_rvv10_gap_without_spin_orbit_coupling_eV": 1.36, "spin_orbit_coupling_included": true, "bare_ionisation_energy_eV": 5.6, "bare_electron_affinity_eV": 3.61}, "film": {"formula": "Mg4Nb2O9", "space_group": "P-3c1", "lattice_lengths_A": [5.138, 5.138, 13.939], "face": "(0001)", "cells_in_the_ending": 1, "outer_planes_before_relaxing": "Mg, O₃ at 0.9 Å, Nb at 1.7 Å, Mg at 2.4 Å", "on_the_relaxed_bare_face": "each element's outermost atom lies at a depth of 0.0 Å for Mg, 0.4 Å for O and 1.3 Å for Nb", "note": "The lattice lengths are the unstrained crystal's, and the bare levels the strained film's.", "hse06_gap_eV": 5.25, "r2scan_rvv10_gap_without_spin_orbit_coupling_eV": 4.14, "spin_orbit_coupling_included": true, "bare_ionisation_energy_eV": 5.92, "bare_electron_affinity_eV": 0.68}, "fit": "3 cells of Mg₄Nb₂O₉(0001) on 4 of Ag₂BaS₂(0001), with [10-10] along [11-20], in 65.6 Å² and 215 atoms; the film is strained by −2.2% and −2.2% in the plane and +1.5% along its normal", "values": {"valence_offset_eV": -1.14, "conduction_offset_eV": 2.12, "work_of_separation_J_per_m2": 1.02, "shortest_distance_across_A": 2.4, "interface_dipole_eV": -0.82, "alignment": "straddling (type I), with the lower conduction edge in Ag₂BaS₂ and the higher valence edge in Ag₂BaS₂"}, "standard_errors": {}, "definitions": {"valence_offset_eV": "The film's valence edge less the substrate's.", "conduction_offset_eV": "The film's conduction edge less the substrate's.", "work_of_separation_J_per_m2": "The energy to part the interface into two relaxed slabs, with the film still strained.", "shortest_distance_across_A": "The shortest distance between an atom of the substrate and one of the film.", "interface_dipole_eV": "How far joining raises the film's levels against the substrate's, from where a common vacuum level puts them."}, "search": ["the learned potential PET-MAD, with D3's dispersion, relaxed 32 placings, and has a work of separation of 1.02 J/m² for this one", "Ag₂BaS₂ ends, before relaxing and in one cell of its face, in Ag, S at 0.9 Å, Ba at 2.7 Å", "Mg₄Nb₂O₉ ends, before relaxing and in one cell of its face, in Mg, O₃ at 0.9 Å, Nb at 1.7 Å, Mg at 2.4 Å"], "other_endings": [], "bonding": "shortest distance across 2.40 Å (O–Ag, the film's atom first); contacts within 1.17 times their covalent radii and 0.7 Å of both atoms' shortest: O–Ag 4.6 per nm² at 2.40 Å, Mg–S 4.6 per nm² at 2.57–2.58 Å, Mg–Ag 4.6 per nm² at 2.92 Å, Nb–Ag 1.5 per nm² at 3.39 Å", "structure": {"cell_A": [[8.705, 0.0, 0.0], [-4.353, 7.539, 0.0], [0.0, 0.0, 61.44]], "symbols": "Ag S Ba S Ag Ag S Ba S Ag Ag S Ba S Ag Ag S Ba S Ag Ag S Ba S Ag Ag S Ba S Ag Ag S Ba S Ag Ag S Ba S Ag Ag S Ba S Ag Ag S Ba S Ag Ag S Ba S Ag Ag S Ba S Ag Ag S Ba S Ag Ag S Ba S Ag Ag S Ba S Ag Ag S Ba S Ag Mg O O O Nb Mg O O O Mg Nb O O O Mg Mg O O O Nb Mg O O O Mg Nb O O O Mg Mg O O O Nb Mg O O O Mg Nb O O O Mg Mg O O O Nb Mg O O O Mg Nb O O O Mg Mg O O O Nb Mg O O O Mg Nb O O O Mg Mg O O O Nb Mg O O O Mg Nb O O O Mg Mg O O O Nb Mg O O O Mg Nb O O O Mg Mg O O O Nb Mg O O O Mg Nb O O O Mg Mg O O O Nb Mg O O O Mg Nb O O O Mg", "substrate_atoms": 80, "positions_from_the_learned_potential_A": [[2.18, 1.26, 6.56], [0.0, 2.51, 7.04], [0.0, 0.0, 8.97], [2.18, 1.26, 10.81], [0.0, 2.51, 11.69], [2.18, 1.26, 13.47], [0.0, 2.51, 14.34], [0.0, 0.0, 16.18], [2.18, 1.26, 18.03], [0.0, 2.51, 18.9], [2.18, 1.26, 20.68], [0.0, 2.51, 21.54], [0.0, 0.0, 23.39], [2.18, 1.26, 25.23], [0.0, 2.51, 26.1], [2.18, 1.26, 27.88], [-0.01, 2.55, 28.77], [-0.0, 0.05, 30.54], [2.18, 1.25, 32.48], [-0.17, 1.42, 33.56], [0.0, 5.02, 6.56], [-2.17, 6.28, 7.04], [-2.17, 3.77, 8.97], [0.0, 5.02, 10.81], [-2.18, 6.28, 11.69], [0.0, 5.03, 13.47], [-2.18, 6.28, 14.34], [6.53, 3.77, 16.18], [0.0, 5.03, 18.03], [-2.18, 6.28, 18.9], [0.0, 5.03, 20.68], [-2.18, 6.28, 21.54], [6.53, 3.77, 23.39], [0.0, 5.03, 25.23], [-2.18, 6.28, 26.1], [0.0, 5.03, 27.88], [-2.2, 6.25, 28.77], [-2.17, 3.77, 30.76], [0.15, 4.83, 32.5], [-1.13, 6.68, 33.56], [6.53, 1.26, 6.56], [4.35, 2.51, 7.04], [4.35, 0.0, 8.97], [6.53, 1.26, 10.81], [4.35, 2.51, 11.69], [6.53, 1.26, 13.47], [4.35, 2.51, 14.34], [4.35, 0.0, 16.18], [6.53, 1.26, 18.03], [4.35, 2.51, 18.9], [6.53, 1.26, 20.68], [4.35, 2.51, 21.54], [4.35, 0.0, 23.39], [6.53, 1.26, 25.23], [4.35, 2.51, 26.1], [6.53, 1.26, 27.88], [4.4, 2.5, 28.77], [-0.04, 7.51, 30.54], [6.3, 1.22, 32.5], [3.5, 3.21, 33.56], [4.35, 5.02, 6.56], [2.18, 6.28, 7.04], [2.18, 3.77, 8.97], [4.36, 5.02, 10.81], [2.18, 6.28, 11.69], [4.35, 5.03, 13.47], [2.18, 6.28, 14.34], [2.18, 3.77, 16.18], [4.35, 5.03, 18.03], [2.18, 6.28, 18.9], [4.35, 5.03, 20.68], [2.18, 6.28, 21.54], [2.18, 3.77, 23.39], [4.35, 5.03, 25.23], [2.18, 6.28, 26.1], [4.35, 5.03, 27.88], [2.18, 6.28, 28.76], [2.23, 3.75, 30.54], [4.45, 5.25, 32.5], [2.18, 6.28, 33.09], [-0.71, 6.28, 54.88], [3.69, 5.58, 54.44], [0.83, 0.31, 54.44], [-2.3, 5.42, 54.45], [2.19, 1.26, 53.59], [-3.61, 6.28, 53.04], [0.91, 7.02, 52.09], [-2.16, 7.31, 52.09], [3.48, 7.02, 52.09], [-0.71, 6.28, 51.2], [2.19, 1.26, 50.58], [-2.04, 5.46, 49.74], [0.66, 5.54, 49.75], [3.6, 0.31, 49.74], [-3.61, 6.29, 48.76], [-0.71, 6.28, 48.34], [-2.28, 7.11, 47.35], [3.72, 7.03, 47.35], [5.14, 4.72, 47.35], [2.19, 1.26, 46.53], [-3.61, 6.28, 45.86], [3.46, 0.52, 45.01], [-2.16, 5.24, 45.01], [0.92, 0.53, 45.01], [-0.71, 6.28, 44.16], [2.19, 1.26, 43.49], [0.67, 7.03, 42.67], [-0.75, 4.72, 42.67], [-2.04, 7.11, 42.67], [-3.61, 6.29, 41.68], [-0.71, 6.28, 41.26], [3.72, 5.54, 40.28], [0.79, 0.31, 40.28], [-2.28, 5.46, 40.28], [2.19, 1.26, 39.44], [-3.61, 6.28, 38.79], [0.89, 7.01, 37.97], [-2.16, 7.32, 37.92], [3.47, 7.05, 37.97], [-0.71, 6.29, 36.99], [2.19, 1.26, 36.41], [-2.06, 5.44, 35.55], [0.67, 5.61, 35.64], [3.63, 0.4, 35.56], [5.01, 6.17, 34.84], [3.64, 3.77, 54.88], [-0.66, 3.07, 54.44], [0.83, 5.33, 54.44], [2.05, 2.91, 54.45], [2.19, 6.28, 53.59], [0.74, 3.77, 53.04], [5.26, 4.51, 52.09], [2.19, 4.8, 52.09], [-0.87, 4.51, 52.09], [3.64, 3.77, 51.2], [2.19, 6.28, 50.58], [2.31, 2.95, 49.74], [5.02, 3.03, 49.75], [3.6, 5.33, 49.74], [0.74, 3.77, 48.76], [3.64, 3.77, 48.34], [2.07, 4.59, 47.35], [-0.63, 4.51, 47.35], [0.79, 2.21, 47.35], [2.19, 6.28, 46.53], [0.74, 3.77, 45.86], [3.46, 5.55, 45.01], [2.2, 2.73, 45.01], [0.92, 5.55, 45.01], [3.64, 3.77, 44.16], [2.19, 6.28, 43.49], [5.02, 4.51, 42.67], [3.6, 2.21, 42.67], [2.31, 4.59, 42.67], [0.74, 3.77, 41.68], [3.64, 3.77, 41.26], [-0.63, 3.03, 40.28], [0.79, 5.33, 40.28], [2.07, 2.95, 40.28], [2.19, 6.29, 39.47], [0.74, 3.77, 38.79], [5.26, 4.5, 37.92], [2.21, 4.8, 37.97], [-0.89, 4.52, 37.92], [3.63, 3.76, 36.99], [2.19, 6.28, 36.5], [2.21, 2.94, 35.56], [5.04, 3.02, 35.55], [3.53, 5.31, 35.65], [0.68, 3.9, 34.83], [-0.71, 1.26, 54.88], [3.69, 0.55, 54.44], [5.18, 2.82, 54.44], [6.41, 0.4, 54.45], [-2.16, 3.77, 53.59], [5.09, 1.26, 53.04], [0.91, 2.0, 52.09], [6.55, 2.28, 52.09], [3.48, 2.0, 52.09], [-0.71, 1.26, 51.2], [-2.16, 3.77, 50.58], [6.67, 0.44, 49.74], [0.66, 0.52, 49.75], [-0.75, 2.82, 49.74], [5.1, 1.26, 48.76], [-0.71, 1.26, 48.34], [6.42, 2.08, 47.35], [3.72, 2.0, 47.35], [0.79, 7.24, 47.35], [-2.16, 3.77, 46.53], [5.1, 1.26, 45.86], [-0.89, 3.03, 45.01], [6.55, 0.21, 45.01], [5.27, 3.04, 45.01], [-0.71, 1.26, 44.16], [-2.16, 3.77, 43.49], [0.67, 2.0, 42.67], [3.6, 7.24, 42.67], [6.67, 2.08, 42.67], [5.09, 1.26, 41.68], [-0.71, 1.26, 41.26], [3.72, 0.52, 40.28], [5.14, 2.82, 40.28], [6.42, 0.44, 40.28], [-2.16, 3.77, 39.44], [5.1, 1.26, 38.79], [0.91, 1.99, 37.92], [6.55, 2.3, 37.92], [3.47, 2.0, 37.92], [-0.7, 1.25, 36.99], [-2.16, 3.77, 36.42], [6.72, 0.39, 35.64], [0.72, 0.44, 35.56], [-0.76, 2.85, 35.55], [5.23, 1.25, 34.83]], "relaxed_positions_A": [[2.18, 1.26, 6.56], [0.0, 2.51, 7.04], [0.0, 0.0, 8.97], [2.18, 1.26, 10.81], [0.0, 2.51, 11.69], [2.18, 1.26, 13.47], [0.0, 2.51, 14.34], [0.0, 0.0, 16.18], [2.18, 1.26, 18.03], [0.0, 2.51, 18.9], [2.18, 1.26, 20.68], [0.0, 2.51, 21.54], [0.0, 0.0, 23.39], [2.18, 1.26, 25.23], [0.0, 2.51, 26.1], [2.18, 1.26, 27.88], [-0.01, 2.55, 28.75], [-0.01, 0.05, 30.54], [2.18, 1.26, 32.5], [-0.16, 1.41, 33.56], [0.0, 5.02, 6.56], [-2.17, 6.28, 7.04], [-2.17, 3.77, 8.97], [0.0, 5.02, 10.81], [-2.18, 6.28, 11.69], [0.0, 5.03, 13.47], [-2.18, 6.28, 14.34], [6.53, 3.77, 16.18], [0.0, 5.03, 18.03], [-2.18, 6.28, 18.9], [0.0, 5.03, 20.68], [-2.18, 6.28, 21.54], [6.53, 3.77, 23.39], [0.0, 5.03, 25.23], [-2.18, 6.28, 26.1], [0.0, 5.03, 27.88], [-2.2, 6.25, 28.75], [-2.17, 3.77, 30.76], [0.15, 4.85, 32.5], [-1.13, 6.69, 33.55], [6.53, 1.26, 6.56], [4.35, 2.51, 7.04], [4.35, 0.0, 8.97], [6.53, 1.26, 10.81], [4.35, 2.51, 11.69], [6.53, 1.26, 13.47], [4.35, 2.51, 14.34], [4.35, 0.0, 16.18], [6.53, 1.26, 18.03], [4.35, 2.51, 18.9], [6.53, 1.26, 20.68], [4.35, 2.51, 21.54], [4.35, 0.0, 23.39], [6.53, 1.26, 25.23], [4.35, 2.51, 26.1], [6.53, 1.26, 27.88], [4.39, 2.5, 28.75], [-0.03, 7.51, 30.54], [6.31, 1.22, 32.5], [3.49, 3.21, 33.55], [4.35, 5.02, 6.56], [2.18, 6.28, 7.04], [2.18, 3.77, 8.97], [4.36, 5.02, 10.81], [2.18, 6.28, 11.69], [4.35, 5.03, 13.47], [2.18, 6.28, 14.34], [2.18, 3.77, 16.18], [4.35, 5.03, 18.03], [2.18, 6.28, 18.9], [4.35, 5.03, 20.68], [2.18, 6.28, 21.54], [2.18, 3.77, 23.39], [4.35, 5.03, 25.23], [2.18, 6.28, 26.1], [4.35, 5.03, 27.88], [2.18, 6.28, 28.74], [2.23, 3.75, 30.54], [4.44, 5.24, 32.5], [2.18, 6.28, 33.1], [-0.71, 6.28, 54.87], [3.69, 5.58, 54.44], [0.83, 0.31, 54.44], [-2.3, 5.42, 54.44], [2.19, 1.26, 53.58], [-3.61, 6.28, 53.03], [0.9, 7.02, 52.09], [-2.16, 7.31, 52.08], [3.47, 7.02, 52.08], [-0.71, 6.28, 51.2], [2.19, 1.26, 50.57], [-2.04, 5.46, 49.74], [0.66, 5.54, 49.74], [3.59, 0.31, 49.74], [-3.61, 6.28, 48.76], [-0.71, 6.28, 48.33], [-2.29, 7.1, 47.35], [3.72, 7.03, 47.35], [5.14, 4.72, 47.35], [2.19, 1.26, 46.52], [-3.61, 6.28, 45.85], [3.46, 0.52, 45.01], [-2.16, 5.24, 45.01], [0.92, 0.53, 45.01], [-0.71, 6.28, 44.16], [2.19, 1.26, 43.49], [0.66, 7.02, 42.66], [-0.76, 4.72, 42.66], [-2.04, 7.11, 42.66], [-3.61, 6.28, 41.68], [-0.71, 6.28, 41.26], [3.71, 5.54, 40.27], [0.78, 0.31, 40.27], [-2.29, 5.46, 40.27], [2.19, 1.26, 39.44], [-3.61, 6.28, 38.78], [0.89, 7.01, 37.96], [-2.16, 7.32, 37.91], [3.47, 7.05, 37.96], [-0.72, 6.3, 36.98], [2.19, 1.26, 36.42], [-2.06, 5.44, 35.54], [0.67, 5.61, 35.63], [3.64, 0.4, 35.57], [5.01, 6.17, 34.83], [3.64, 3.77, 54.87], [-0.66, 3.06, 54.44], [0.83, 5.33, 54.44], [2.05, 2.91, 54.44], [2.19, 6.28, 53.58], [0.74, 3.77, 53.03], [5.26, 4.51, 52.09], [2.19, 4.8, 52.08], [-0.88, 4.51, 52.08], [3.64, 3.77, 51.2], [2.19, 6.28, 50.57], [2.31, 2.95, 49.74], [5.01, 3.03, 49.74], [3.59, 5.33, 49.74], [0.74, 3.77, 48.76], [3.64, 3.77, 48.33], [2.07, 4.59, 47.35], [-0.64, 4.51, 47.35], [0.78, 2.21, 47.35], [2.19, 6.28, 46.52], [0.74, 3.77, 45.85], [3.46, 5.55, 45.01], [2.19, 2.73, 45.01], [0.92, 5.55, 45.01], [3.64, 3.77, 44.16], [2.19, 6.28, 43.49], [5.01, 4.51, 42.66], [3.59, 2.21, 42.66], [2.31, 4.59, 42.66], [0.74, 3.77, 41.68], [3.64, 3.77, 41.26], [-0.64, 3.03, 40.27], [0.78, 5.33, 40.27], [2.07, 2.95, 40.27], [2.19, 6.28, 39.46], [0.73, 3.77, 38.78], [5.26, 4.5, 37.91], [2.21, 4.79, 37.96], [-0.89, 4.52, 37.91], [3.63, 3.76, 36.99], [2.19, 6.28, 36.49], [2.21, 2.94, 35.57], [5.04, 3.03, 35.54], [3.53, 5.31, 35.63], [0.68, 3.9, 34.83], [-0.71, 1.26, 54.87], [3.69, 0.55, 54.44], [5.18, 2.82, 54.44], [6.4, 0.4, 54.44], [-2.16, 3.77, 53.58], [5.09, 1.26, 53.03], [0.9, 2.0, 52.09], [6.54, 2.28, 52.08], [3.47, 2.0, 52.08], [-0.71, 1.26, 51.2], [-2.16, 3.77, 50.57], [6.66, 0.44, 49.74], [0.66, 0.52, 49.74], [-0.76, 2.82, 49.74], [5.09, 1.26, 48.76], [-0.71, 1.26, 48.33], [6.42, 2.08, 47.35], [3.72, 2.0, 47.35], [0.78, 7.24, 47.35], [-2.16, 3.77, 46.52], [5.09, 1.26, 45.85], [-0.89, 3.03, 45.01], [6.54, 0.21, 45.01], [5.27, 3.04, 45.01], [-0.71, 1.26, 44.16], [-2.16, 3.77, 43.49], [0.66, 2.0, 42.66], [3.59, 7.24, 42.66], [6.66, 2.08, 42.66], [5.09, 1.26, 41.68], [-0.71, 1.26, 41.26], [3.71, 0.52, 40.27], [5.14, 2.82, 40.27], [6.42, 0.44, 40.27], [-2.16, 3.77, 39.43], [5.09, 1.26, 38.78], [0.91, 1.99, 37.91], [6.55, 2.29, 37.91], [3.47, 2.0, 37.91], [-0.7, 1.25, 36.99], [-2.16, 3.77, 36.41], [6.72, 0.39, 35.63], [0.72, 0.43, 35.57], [-0.77, 2.85, 35.54], [5.23, 1.25, 34.84]], "largest_force_eV_per_A": 0.05}, "run_times": ["structure search with the learned potential PET-MAD and D3 (215 atoms): 394 s on 16 vCPUs (AMD EPYC).", "r²SCAN+rVV10 potentials and edges of a bulk crystal in our DFT code, 2 runs (5 to 30 atoms): 6 to 8 s each on 16 vCPUs (AMD EPYC).", "HSE06 band edges of a bulk crystal in our DFT code (5 atoms): 7 s on 16 vCPUs (AMD EPYC).", "HSE06 band edges of a bulk crystal in our DFT code (30 atoms): 11 s on 60 vCPUs (AMD EPYC).", "r²SCAN+rVV10 relaxation of a slab in our DFT code, 3 runs (80 to 215 atoms): 24 to 852 s each on 16 vCPUs (AMD EPYC, Intel Xeon).", "r²SCAN+rVV10 single point of a slab in our DFT code (215 atoms): 353 s on 60 vCPUs (Intel Xeon).", "r²SCAN+rVV10 single point of a slab in our DFT code, 2 runs (80 to 135 atoms): 48 to 155 s each on 16 vCPUs (AMD EPYC, Intel Xeon)."]}